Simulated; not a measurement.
{"property": "ideal tensile strength", "host": "Co", "host_structure": "hcp", "load": "tension along [0 0 0 1]", "series": ["Ideal strengths of hcp Co", "The ideal strength of hcp crystals in tension along [0 0 0 1]"], "definition": "The crystal is stretched along [0 0 0 1], which is z, with its atoms and the other five stresses relaxed. The x axis is along [2 -1 -1 0]. The ideal strength is the first peak of the true stress against the engineering strain, along a path that keeps the cell's periodicity and the symmetry that the load leaves. It is an upper bound for a crystal with no defects, and real ones usually fail far below it.", "method": "PBEsol, r²SCAN and RPBE each relaxed the crystal and followed its own path, in VASP 6.6.1 (a patched build), in a cell of 2 atoms with 17,496 k-points and Methfessel–Paxton smearing of 0.16 eV. All values are from plane waves to 600 eV and the PAW dataset Co_sv_GW. Stresses were corrected for the basis's Pulay stress. An optimiser of ours relaxed whatever the load's symmetry leaves free, until what was left should change the stress by about 1% or 0.02 GPa, though a point, even the peak, can be some 6% high where the crystal is about to give way. The highest point was then nudged, within that symmetry, and relaxed again more tightly. A fall of under 2% or 0.12 GPa isn't counted as a peak. The peak is the highest calculated point, so its strain can be off by half a step, and its stress can be about 2% low. The runs had collinear spin, from a ferromagnetic start. PBEsol's path was tested near its highest stress, and further back if it was unstable there. The test took the phonons by finite displacements (Phonopy), at the 18 wavevectors of a supercell of 36 atoms with 288 k-points, and long waves in every direction from the elastic constants under that stress. It misses instabilities at other wavevectors, and any that has healed by that strain. Wavevectors are in the conventional cell's reciprocal vectors. There is no spin–orbit coupling, zero-point motion or temperature.", "known_errors": "On the cases calculated so far, the main method missed its check against published measurements, most of them taken from abstracts or at second hand: the limit in tension should be at least the strength of the best whiskers, nanowires and sheets, and was 2.4 times that at the median of 31 axes. But it was over 10% below in 5, mostly fcc metals along [1 1 0], whose measurements are themselves doubtful. Over all, the order was right in 84% of the pairs whose measurements differ by over 30%. In a sample of cases, a finer k-mesh with less smearing moved most peaks by under 1%, but several metals' by up to 7%. Where a curve pauses, the mesh can also decide whether that pause counts as the first peak, and so change the value severalfold. Single points in a second code, our DFT code, on the same structures gave most peak stresses within 2%, and all over 1 GPa within 6%. A metal's first slope is less certain than its peak. r²SCAN overstates ferromagnetic metals' moments, so PBEsol is the main method here.", "doubts": ["r²SCAN wrongly puts hcp Co 33 meV an atom above fcc, and in it the basal planes gain about 4 meV an atom by pairing up, even with no load. Where the load's symmetry allows, its path falls into that form, so an early peak of its own is probably the functional's fault."], "peak_stress_GPa": {"PBEsol": 40.8, "r2SCAN": 38.1, "RPBE": 32.4}, "agreement": "The methods span 8.4 GPa, or 23% of their mean size.", "strain_at_the_peak_percent": {"PBEsol": 25.0, "r2SCAN": 30.0, "RPBE": 25.0}, "how_the_path_ends": {"PBEsol, r2SCAN and RPBE": "The stress passes through a smooth peak."}, "earlier_instability": "In PBEsol the path becomes unstable at about 10.4% strain and 30.0 GPa, which is 74% of its highest stress, by a soft phonon at q = (0.667, -0.333, 0.5). Beyond that the crystal would leave this path. It may fail there, or turn into a less symmetric form that carries more, which wasn't followed.", "peak_stress_over_modulus_under_this_load_PBEsol": 0.099, "unstrained_crystal": {"space_group": "P6_3/mmc (194)", "conventional_cell_to_which_the_indices_refer": {"PBEsol": {"a_ang": 2.457, "c_ang": 3.969, "gamma": 120.0}, "r2SCAN": {"a_ang": 2.469, "c_ang": 4.014, "gamma": 120.0}, "RPBE": {"a_ang": 2.516, "c_ang": 4.071, "gamma": 120.0}}, "modulus_under_this_load_from_the_elastic_constants_PBEsol_GPa": 414, "the_same_from_a_parabola_through_the_path's_first_three_points_PBEsol_GPa": 413, "structure_PBEsol": {"cell_ang": [[2.457, 0.0, 0.0], [-1.229, 2.128, 0.0], [0.0, 0.0, 3.969]], "atoms_ang": ["Co 0.000 1.419 0.992", "Co 1.229 0.709 2.977"]}}, "path_PBEsol": {"columns": ["strain_percent", "stress_GPa", "energy_meV_per_atom", "volume_change_percent", "strain_along_x_percent", "strain_along_y_percent", "the_Co–Co_bond_that_stretches_most_ang", "moment_muB_per_cell"], "rows": ["0.0 | 0.0 | 0.0 | 0.0 | 0.0 | 0.0 | 2.439 | 3.14", "1.0 | 4.0 | 1.4 | 0.6 | -0.2 | -0.2 | 2.454 | 3.16", "2.5 | 9.53 | 7.9 | 1.5 | -0.5 | -0.5 | 2.476 | 3.18", "5.0 | 17.5 | 29.7 | 3.1 | -0.9 | -0.9 | 2.514 | 3.22", "7.5 | 24.0 | 62.8 | 4.7 | -1.3 | -1.3 | 2.552 | 3.26", "10.0 | 29.4 | 104.9 | 6.5 | -1.6 | -1.6 | 2.591 | 3.3", "12.5 | 33.6 | 154.2 | 8.3 | -1.9 | -1.9 | 2.631 | 3.34", "15.0 | 36.7 | 209.1 | 10.1 | -2.2 | -2.2 | 2.671 | 3.37", "17.5 | 38.8 | 267.6 | 11.9 | -2.4 | -2.4 | 2.712 | 3.4", "20.0 | 40.1 | 328.4 | 13.7 | -2.7 | -2.7 | 2.753 | 3.43", "22.5 | 40.6 | 390.4 | 15.5 | -2.9 | -2.9 | 2.794 | 3.46", "25.0 | 40.8 | 452.7 | 17.4 | -3.1 | -3.1 | 2.836 | 3.48", "27.5 | 40.7 | 514.7 | 19.2 | -3.3 | -3.3 | 2.878 | 3.5", "30.0 | 40.4 | 576.2 | 21.2 | -3.5 | -3.5 | 2.921 | 3.51", "32.5 | 40.0 | 637.0 | 23.2 | -3.6 | -3.6 | 2.964 | 3.52", "35.0 | 39.3 | 696.8 | 25.2 | -3.7 | -3.7 | 3.007 | 3.53"]}, "tests_of_stability_PBEsol": {"columns": ["strain_percent", "lowest_phonon", "stiffness_of_the_softest_long_wave_GPa"], "rows": ["7.5 | 2.52 THz at q = (0.667, -0.333, 0.5) | 61.4", "10.0 | 0.90 THz at q = (0.667, -0.333, 0.5) | 46.9", "12.5 | 2.07i THz at q = (0.667, -0.333, 0.5) | 34.5", "20.0 | 3.92i THz at q = (0.667, -0.333, 0.5) | -1.6"]}, "path_r2SCAN_strain_percent_and_stress_GPa": "0.0 -0.02; 1.0 3.23; 2.5 7.92; 5.0 14.9; 7.5 20.5; 10.0 24.7; 12.5 27.9; 15.0 30.4; 17.5 32.1; 18.8 32.9; 19.4 33.4; 20.0 33.9; 22.5 35.4; 25.0 36.7; 27.5 37.6; 30.0 38.1; 32.5 38.1; 35.0 37.7; 37.5 37.1", "path_RPBE_strain_percent_and_stress_GPa": "0.0 0.03; 1.0 3.18; 2.5 7.57; 5.0 13.9; 7.5 19.1; 10.0 23.4; 12.5 26.6; 15.0 29.0; 17.5 30.7; 20.0 31.6; 22.5 32.2; 25.0 32.4; 27.5 32.3; 30.0 32.1; 32.5 31.7", "at_the_highest_stress_PBEsol": {"space_group": "P6_3/mmc (194)", "stresses_xx_yy_zz_yz_xz_xy_GPa_tension_positive": [-0.02, -0.02, 40.8, 0.0, 0.0, 0.0], "bonds_in_the_cell_with_their_lengths_unstrained_and_here_ang": ["6 Co–Co: 2.44 to 2.84", "6 Co–Co: 2.46 to 2.38"], "structure": {"cell_ang": [[2.381, 0.0, 0.0], [-1.191, 2.062, 0.0], [0.0, 0.0, 4.961]], "atoms_ang": ["Co 0.000 1.375 1.240", "Co 1.191 0.687 3.721"]}}, "run_times": ["PBEsol relaxation of the crystal, in VASP (2 atoms): 621 s on 16 vCPUs (AMD EPYC).", "PBEsol relaxations along the path, in VASP, 2 runs (2 atoms): 981 to 1,207 s each on 16 vCPUs (AMD EPYC, Intel Xeon).", "PBEsol phonons and stiffness of the unstrained crystal, in VASP (36 atoms): 15,939 s on 32 vCPUs (Intel Xeon).", "PBEsol phonons and stiffness of the strained crystal, in VASP, 4 runs (36 atoms): 13,480 to 24,552 s each on 32 vCPUs (AMD EPYC, Intel Xeon).", "r²SCAN relaxation of the crystal, in VASP (2 atoms): 538 s on 16 vCPUs (AMD EPYC).", "r²SCAN relaxations along the path, in VASP, 6 runs (2 atoms): 471 to 1,429 s each on 16 vCPUs (AMD EPYC, Intel Xeon).", "RPBE relaxation of the crystal, in VASP (2 atoms): 219 s on 16 vCPUs (AMD EPYC).", "RPBE relaxations along the path, in VASP, 2 runs (2 atoms): 750 to 1,223 s each on 16 vCPUs (AMD EPYC)."]}